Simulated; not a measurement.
{"formula": "FrHgF4", "space_group": "C2/c", "property": "magnetic ground state among collinear orders", "method": {"name": "r²SCAN", "program": "dft", "known_error": "On insulators without a U in our tests, it told rightly whether a magnet has a net moment or is an antiferromagnet in 124 of 135, missed measured ordered moments by 0.4 μB on average, and gave an order to 9 of 22 that really have none."}, "notes": ["The moments are spins alone, and a site's is that within a sphere whose radius is about 0.4 of its atom's shortest bond.", "A label such as F1 counts that element's sites, in the structure's order.", "The values with spin–orbit coupling rest on a further run, with no atom moved and the spins started along c. All the others leave it out.", "Nearly all the compounds of Fr from which the hull is built are copies of like elements' compounds, so a missing competing phase is likelier than usual."], "caution": "Some of these results are doubtful; see the notes after them.", "structure": {"cell": {"a": 14.387, "b": 6.296, "c": 6.008, "beta": 113.63}, "sites": [["Fr", "4e", 0, 0.2278, 0.25], ["Hg", "4c", 0.25, 0.25, 0], ["F", "8f", 0.1032, 0.3416, 0.8135], ["F", "8f", 0.1963, -0.0405, 0.689]], "relaxed_in": "r²SCAN", "starting_structure": "a guess, made by putting other elements into another crystal's structure, with its cell estimated from like compounds, by learned potentials and a fit to DFT's volumes"}, "values": {"magnetic_order": "antiferromagnetic", "kind_of_order_is_decided_in_this_method": true, "net_moment_μB_per_formula_unit": 0.0, "site_moments_μB": {"Hg": [0.33, -0.33], "F1": [0.16, -0.16], "F2": [0.17, -0.17]}, "with_spin_orbit": {"sizes_of_spin_moments_μB": {"Hg": 0.33, "F": 0.16}}, "without_it_on_the_same_k_points": {"sizes_of_spin_moments_μB": {"Hg": 0.33, "F": 0.16}}, "list_of_orders": [{"order": "the ground state's order (spins opposed in none of the Hg–Hg pairs at 4.35 Å, none at 6.01 Å and all at 6.59 Å)", "energy_meV_per_magnetic_atom": -5.4}, {"order": "parallel spins", "energy_meV_per_magnetic_atom": 0}, {"order": "spins opposed in half of the Hg–Hg pairs at 4.35 Å, all at 6.01 Å and all at 6.59 Å", "energy_meV_per_magnetic_atom": 1.2}, {"order": "spins opposed in half of the Hg–Hg pairs at 4.35 Å, none at 6.01 Å and half at 6.59 Å", "energy_meV_per_magnetic_atom": 1.6}, {"order": "spins opposed in all of the Hg–Hg pairs at 4.35 Å, none at 6.01 Å and all at 6.59 Å", "energy_meV_per_magnetic_atom": 7.6}]}, "ground_state": {"method": "r²SCAN", "program": "dft", "energy_above_hull_meV_per_atom": 0}, "notes_on_the_results": {"notes": ["By their coarse meshes of k-points, the list's energies can be several meV off.", "The crystal's relaxation moved far from the starting structure.", "Spins are parallel out to 6.30 Å, and opposed in all of the Hg–Hg pairs at 6.59 Å and in all at 7.85 Å. The spins form alternating (100) layers, 6.6 Å apart.", "This is the lowest state found from 14 collinear starts. The list's distances and energies, per Hg, are from rougher runs with fewer k-points, on the structure relaxed from parallel spins. With the full k-points, and relaxed only where that promised a gain, this state lies 5.4 meV per Hg below parallel spins. Relaxing this order promised next to no gain, so its structure is the one to which the parallel start relaxed. The list leaves out further states, from +1.6 up.", "At its size, the gap in r²SCAN is typically 20 to 40% too narrow, by our tests, and can be under half the real one."]}}